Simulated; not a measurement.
{"reaction": "Al(CH3CH(CH3)O)(CH3)2 + cyclo[NHSiH2NHSiH2] → Al(NHSiH2NHSiH2CH3)(CH3CH(CH3)O)(CH3)", "site": "cyclo[NHSiH2NHSiH2] stands for a silazane ring of two Si. The surface is silicon nitride.", "what": "Exchange, which opens the ring. It breaks Al–C and Si–N, and makes Al–N and Si–C.", "abbreviations": {"CH3CH(CH3)O": "isopropoxide"}, "about": "In area-selective deposition, unwanted growth often starts at a few sites or flaws of the surface that should stay bare. This is one first reaction at such a site, of a precursor, a fragment of one, an inhibitor, a co-reactant or a by-product. The second reactant is a small molecule that stands for one site of a surface, and its other groups only cap the bonds that would go on into the solid. It's free in the gas, so it lacks the solid's stiffness, crowding and neighbouring sites, and a cap that bends round and binds can set a value or a trend. Each molecule is taken as a monomer, though some dimerise, as many of Al's do. The entropies and rates are those of two free molecules, so they don't give a chance of sticking to a surface. The reaction was listed by rule, so the same pair may react faster in another way, and its molecules may never have been made. A complex may be held by a cap, and needn't be the lowest. Formulas show which atoms were joined at the start, and no multiple bonds.", "method": {"program": "PySCF 2.15.1, in Gaussian basis sets with density fitting. Elements beyond Kr have scalar-relativistic core potentials, and lighter ones no relativity.", "search": "The learned potential OrbMol-v2 searched each molecule's shapes, conformers and spins. It sought the path from random guesses with the bonds half made, and by drawing the free molecules together, and followed each saddle down on both sides. Isomers of one complex are taken to interconvert freely.", "structures": "The lowest few forms of each molecule and the lowest path's saddles were relaxed in ωB97X-D3(BJ), in def2-TZVP with def2-SVP on C and H. So were that path's intermediates, and the reactants' complex and the deepest one where the potential binds them by over 34 kJ/mol, in one whole spin. That functional also gave the harmonic vibrations (by finite differences), the dipoles, the Mayer bond orders and the Hirshfeld charges, whose free atoms are spherical, spin-restricted Hartree–Fock ones.", "energies": "Single points on those structures in def2-TZVPD, with no counterpoise correction. ωB97M-V is the main method, and each molecule has the spin that is lowest in it. Open shells are unrestricted, and so is a singlet saddle, pair's complex or molecule with a partly filled d shell, where ωB97X-D3(BJ) finds that lower. Those states were tested for stability only in that functional, from which the others start. The d⁰ molecules of Cr, Ru and Os were tested too, unless a doubt says otherwise, but are taken as open shells only where all four functionals prefer that by 8 kJ/mol or more, since exact exchange favours it. Other singlet molecules are restricted and untested. r²SCAN has no exact exchange, and usually puts barriers too low. Spin–orbit coupling is left out, but for the levels of free O, OH and halogen atoms, which are from separate first-order PBE0 runs in our DFT code.", "thermal_terms": "Ideal gases at 1 bar, of rigid rotors with unscaled harmonic vibrations, each in one conformer. The entropy of modes under about 100 cm⁻¹ is damped by Grimme's formula. All the methods share these terms.", "rates": "Transition-state theory from the free reactants over each saddle, with Eckart's tunnelling. That is in series with their meeting, as hard spheres 5 Å across, and with the products' parting, by detailed balance with such a meeting (or for a single product, with its falling apart at kT/h). They're forward rates, in the limit of high pressure, with any complex in a steady state. An error of 10 kJ/mol changes one eightfold at 300 °C. The shared entropies' error can be tenfold too, and isn't in the spread."}, "known_errors": ["Against measurements on small molecules, ωB97M-V missed three of our five marks. Its reaction enthalpies are off by 7 kJ/mol on average (8%) in 27 cases with no transition metal, which passed, and by 20 (24%) in 14 with one, which missed. Its 16 rates of abstraction are off threefold on average, which passed. Its 12 other rates are off twentyfold, and their changes between like cases by 106%, which missed. The worst are its only two of transition metals: Ti(NMe2)4 with NH3 is ten million times too slow, for no known reason, and Fe(CO)4 with H2, which changes spin, 20,000 times too fast. Its 20 activation energies are off by 7 kJ/mol (42%), which missed. In that order CCSD(T), which lacks that Ti case, is off by 6%, 16%, elevenfold, eightfold and 21%. Four more cases have no calculated rate. Nearly all the rates are of silanes and germanes, and none is of Mo, W, Ru, Rh or Ir, nor of an exchange between centres, a silylation, an addition to an oxo or a transfer of O.", "In 47 random cases with a rate, most of them small, a separate search from other random starts gave one over ten times higher in 1 (2%), by 300,000 times, and over ten times lower in 2.", "DFT refines only the potential's lowest saddle for a stage, unless that fails. ", "No site's model was checked against a measurement on a surface. So a small difference between two sites may be chance."], "molecules": {"Al(CH3CH(CH3)O)(CH3)2": {"spin": "singlet", "reacting_bonds": ["Al–C 1.95 Å, order 1.08"], "charges_e": ["Al +0.61"], "dipole_D": 0.99, "symmetry_number": 1}, "cyclo[NHSiH2NHSiH2]": {"spin": "singlet", "reacting_bonds": ["Si–N 1.73 Å, order 1.05"], "charges_e": ["Si +0.42"], "dipole_D": 0.0, "symmetry_number": 4}, "Al(NHSiH2NHSiH2CH3)(CH3CH(CH3)O)(CH3)": {"spin": "singlet", "reacting_bonds": ["Al–N 1.85 Å, order 0.90", "Si–C 1.86 Å, order 1.15"], "charges_e": ["Al +0.50", "Si +0.40"], "dipole_D": 2.32, "symmetry_number": 1}}, "the_parted_bond_in_the_product": "Al–C 3.85 Å, order 0.00", "reaction_enthalpy_at_298_K_kJ_mol": {"ωB97M-V": -164.2, "PW6B95-D3(BJ)": -164.2, "PBE0-D3(BJ)": -169.2, "r²SCAN-D4": -168.9, "range": "5.0 kJ/mol, 3% of their mean size", "signs": "agree"}, "of_which_zero_point_kJ_mol": 12.3, "reaction_entropy_at_298_K_J_mol_K": -204.2, "ωB97M-V_reaction_free_energy_at_1_bar_kJ_mol": {"100 °C": -88.0, "200 °C": -67.7, "300 °C": -47.5, "400 °C": -27.6}, "paths": [{"whole_spin": "singlet", "tries": 208, "path": "The lowest found. A lower one may exist.", "stages": [{"saddle_between": "the reactants' complex and the product, by descents on the potential, whose saddle is like this one", "imaginary_mode_cm-1": "225i", "enthalpy_over_the_free_reactants_at_298_K_kJ_mol": {"ωB97M-V": -26.3, "PW6B95-D3(BJ)": -33.9, "PBE0-D3(BJ)": -36.7, "r²SCAN-D4": -35.7, "range": "10.4 kJ/mol, 31% of their mean size", "signs": "agree"}, "of_which_zero_point_kJ_mol": 11.0, "entropy_at_298_K_J_mol_K": -215.4, "parting": ["Al–C 2.09 Å, order 0.65", "Si–N 1.94 Å, order 0.67"], "forming": ["Al–N 1.91 Å, order 0.67", "Si–C 2.29 Å, order 0.52"], "other_bonds_between_the_two": ["Al–Si 2.69 Å, order 0.19"], "charge_on_the_first_reactants_atoms_e": -0.01, "structure_Å": "Al 0.00 0.00 0.00; C -0.83 0.50 1.85; H -1.87 0.15 1.82; H -0.58 0.67 2.91; H -0.81 1.54 1.45; C 0.12 1.55 -1.17; H 0.59 1.28 -2.14; H -0.88 1.96 -1.40; H 0.72 2.37 -0.74; C -3.09 -1.48 -0.92; H -3.19 -0.43 -0.59; H -2.93 -1.47 -2.01; H -4.03 -2.00 -0.71; C -1.91 -2.16 -0.23; H -2.09 -2.14 0.86; C -1.75 -3.61 -0.66; H -0.89 -4.07 -0.14; H -2.65 -4.20 -0.42; H -1.57 -3.67 -1.74; O -0.71 -1.47 -0.52; N 1.28 -2.77 1.84; H 0.94 -3.67 2.12; Si 0.61 -1.21 2.32; H 1.37 -0.49 3.38; H -0.64 -1.70 2.96; N 1.63 -0.63 0.77; H 2.31 0.10 0.98; Si 2.22 -2.27 0.51; H 3.70 -2.28 0.68; H 1.90 -2.86 -0.81"}], "lowest_complexes_found": [{"what": "the reactants' complex", "enthalpy_over_the_free_reactants_at_298_K_kJ_mol": {"ωB97M-V": -93.3, "PW6B95-D3(BJ)": -93.7, "PBE0-D3(BJ)": -94.0, "r²SCAN-D4": -93.2, "range": "0.8 kJ/mol, 1% of their mean size", "signs": "agree"}, "entropy_at_298_K_J_mol_K": -197.8, "parting": ["Al–C 1.97 Å, order 1.11", "Si–N 1.80 Å, order 0.90"], "forming": ["Al–N 2.02 Å, order 0.51", "Si–C 3.73 Å, order 0.00"], "charge_on_the_first_reactants_atoms_e": -0.25}]}], "rates": {"°C": [100, 200, 300, 400], "log10_rate_constant_cm3_per_molecule_and_s": {"ωB97M-V": [-14.0, -14.6, -14.9, -15.1], "PW6B95-D3(BJ)": [-12.9, -13.7, -14.2, -14.5], "PBE0-D3(BJ)": [-12.5, -13.4, -13.9, -14.3], "r²SCAN-D4": [-12.7, -13.5, -14.0, -14.4], "range": [1.5, 1.2, 1.0, 0.8]}, "ωB97M-V_log10_chance_per_collision": [-4.5, -5.1, -5.5, -5.7], "ωB97M-V_limited_at_300_°C_by": "a saddle", "ωB97M-V_tunnelling_factor_at_the_highest_saddle": [1.0, 1.0, 1.0, 1.0]}, "doubts": ["Some of these results are doubtful; see the notes after them."], "notes_on_the_results": {"doubts": ["In the product the new group has bent back and binds the metal again (Al–N 2.08 Å, order 0.51), which lowers its enthalpy and entropy. A surface may not allow that, unless it's by a neighbouring group of the site itself.", "cyclo[NHSiH2NHSiH2] has an imaginary mode, of 164i cm⁻¹, which is counted as real. A lower structure may lie near.", "Its highest saddle lies below the free reactants in electronic energy, where transition-state theory overstates the rate. No barrier was sought on the way into the complex before it."]}, "run_times": ["search over shapes, conformers and spins, with the learned potential OrbMol-v2, 2 runs (10 to 20 atoms): 28 to 70 s each on 4 vCPUs (AMD EPYC).", "ωB97X-D3(BJ) relaxations and vibrations, and single points in four functionals, in PySCF, 2 runs (10 to 20 atoms): 187 to 726 s each on 8 vCPUs (AMD EPYC).", "search over shapes, conformers and spins, with the learned potential OrbMol-v2 (30 atoms): 158 s on 16 vCPUs (AMD EPYC).", "ωB97X-D3(BJ) relaxations and vibrations, and single points in four functionals, in PySCF (30 atoms): 3,069 s on 16 vCPUs (AMD EPYC).", "search for a reaction's path, with the learned potential OrbMol-v2, 2 runs (30 atoms): 1,459 to 1,599 s each on 16 vCPUs (AMD EPYC).", "ωB97X-D3(BJ) saddle search and vibrations, and single points in four functionals, in PySCF (30 atoms): 4,396 s on 16 vCPUs (Intel Xeon).", "ωB97X-D3(BJ) relaxation of a complex, its vibrations, and single points in four functionals, in PySCF (30 atoms): 3,357 s on 16 vCPUs (AMD EPYC)."]}